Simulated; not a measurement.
{"formula": "Fr3RbTe2O8", "space_group": "P-3m1", "property": "orbital make-up of the electronic states", "method": {"name": "r²SCAN, with Löwdin's projections of the states", "program": "our DFT code", "known_error": "In our tests on 61 crystals, our DFT code and VASP agreed within 0.05 eV on a centre and 1 point on a share nine times in ten, but another choice of orbitals often changes a share by 10 to 60% of itself, and typically moves a centre by 0.1 eV, or by 0.3 for an early metal's d and 0.7 for a metal's p."}, "notes": ["Our DFT code projects the states on free atoms' orbitals, made orthogonal by Löwdin's method, and our own script averages over energy, so counts and shares are approximate.", "A shell's centre is the mean energy of the middle 80% of its filled states, over all its element's atoms, and its marks are the means around their 10% and 90% points. Its count includes its share of the bonds, so a formally empty shell has one too.", "What a shell has below the lowest energy that is counted, as in the 2s bands of N, O and F, is left out, so its count can be short.", "Energies are from the valence-band top, and states are counted down to −12 eV, or −17 for Rb 4p and Te 5s. A shell may have gaps between its marks, so its centre is a mean and needn't be a level. Weight in a distant band can pull a mark far out, and the centre too.", "The shares of the highest filled and the lowest empty state are means over any states that are degenerate with them. Those within 0.3 eV can differ, since a flatter band nearby can outweigh that state.", "These states are calculated without spin–orbit coupling, which would split Rb 4p and Te 5p.", "The remaining notes are on the crystal's structure and ground state.", "Nearly all the compounds of Fr from which the hull is built are copies of like elements' compounds, so a missing competing phase is likelier than usual.", "The gap in r²SCAN is typically 20 to 30% too narrow, by our tests."], "caution": "Some of these results are doubtful; see the notes after them.", "values": {"filled_shells": {"Rb 4p": {"electrons_per_atom": 6.0, "centre_eV": -8.19, "lower_mark_eV": -8.4, "upper_mark_eV": -7.2}, "Te 5s": {"electrons_per_atom": 0.7, "centre_eV": -7.45, "lower_mark_eV": -8.4, "upper_mark_eV": -7.1}, "Te 5p": {"electrons_per_atom": 1.4, "centre_eV": -3.35, "lower_mark_eV": -4.4, "upper_mark_eV": -2.5}, "O 2p": {"electrons_per_atom": 5.0, "centre_eV": -1.09, "lower_mark_eV": -4.1, "upper_mark_eV": -0.1}}, "shares_within_0.3_eV_of_the_valence_band_top_percent": {"O 2p": 97, "the rest": 3}, "shares_within_0.3_eV_of_the_conduction_band_bottom_percent": {"O 2p": 31, "Te 5s": 15, "the rest": 53}, "shares_of_the_highest_filled_state_percent": {"O 2p": 96, "the rest": 4}, "shares_of_the_lowest_empty_state_percent": {"O 2p": 28, "Te 5s": 13, "the rest": 59}}, "structure": {"cell": {"a": 6.724, "c": 8.618}, "sites": [["Fr", "1a", 0, 0, 0], ["Fr", "2d", "1/3", "2/3", 0.3338], ["Rb", "1b", 0, 0, 0.5], ["Te", "2d", "1/3", "2/3", 0.7861], ["O", "2d", "1/3", "2/3", -0.0036], ["O", "6i", 0.1873, 0.8127, 0.7084]], "relaxed_in": "r²SCAN", "starting_structure": "a guess, made by putting other elements into another crystal's structure, with its cell estimated from like compounds, by learned potentials and a fit to DFT's volumes"}, "ground_state": {"method": "r²SCAN", "program": "our DFT code", "energy_above_hull_meV_per_atom": 0, "magnetic_order": "none"}, "notes_on_the_results": {"notes": ["The highest energy at which Rb 4p holds most of the states is −8.09 eV, and the next band begins 0.45 eV above that.", "The rest of the states lies in shells that aren't named, such as most elements' outer s, or in no orbital, as between the atoms. At the conduction-band bottom it is so large that the named shells are a poor description. Most metals' empty p shells aren't projected on, so their neighbours' counts and shares take in part of that weight."]}, "run_times": {"this_property": ["Our DFT code, r²SCAN single point with density of states (14 atoms, 75 k-points, 700-point k-mesh for the density of states): 11 s on 16 vCPUs (AMD EPYC)."]}}